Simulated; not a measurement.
{"series": "Diffusion of Na along interfaces of Ru (hcp)", "what_changes": "the liner or cap", "about": "These values are gathered from the members' own records, and the series may have further members that aren't given here. A pair of members is compared in the methods that have both. The methods disagree on it if two put it in opposite orders, each by more than any stated margin, and it's otherwise too close to tell if one is within that margin. Signs are counted likewise. A percentage is null where the mean size is within the margin. Agreement between methods doesn't show that they're right.", "quantities": [{"quantity": "activation energy in the easiest direction, in eV", "methods_and_checks": ["r²SCAN forms and saddles in the DFT code, from a learned potential's search, with the other methods as single points on those structures, scaled to their own lattices. They're at 0 K, with one defect in a small periodic cell. Each activation energy counts from the lowest state in its own cell, so an interface that binds the mover can have a higher one than the crystal and still carry more. H, B, C, N and O were made to travel only as interstitials. Guests weren't tried inside the liner or cap. This sort missed its lab check, of activation energies along wires' interfaces. Differences between liners or caps were off by 0.39 eV, or 128% of their measured size. Real liners and caps are often amorphous, and ours are crystals."], "members": [{"member": "coincidence interface of Ru(0001) with Ti-terminated TiN(111)", "r²SCAN": 3.89, "PBEsol": 4.1, "RPBE": 3.58}, {"member": "coincidence interface of Ru(0001) with β-Si3N4(0001)", "r²SCAN": 5.06, "PBEsol": 5.4, "RPBE": 4.78}], "agreement": {"margin": 0.05, "all methods": {"on_each_member's_sign": {"agree": 2, "disagree": 0}, "on_each_pair's_order": {"agree": 1, "disagree": 0}}, "PBEsol against r²SCAN": {"on_each_member's_sign": {"agree": 2, "disagree": 0}, "on_each_pair's_order": {"agree": 1, "disagree": 0}, "mean_difference": 0.275, "mean_absolute_difference_as_percent_of_the_mean_size": 6.1, "mean_absolute_difference_in_changes_between_members_as_percent_of_their_mean_size": 11.1}, "RPBE against r²SCAN": {"on_each_member's_sign": {"agree": 2, "disagree": 0}, "on_each_pair's_order": {"agree": 1, "disagree": 0}, "mean_difference": -0.295, "mean_absolute_difference_as_percent_of_the_mean_size": 6.6, "mean_absolute_difference_in_changes_between_members_as_percent_of_their_mean_size": 2.6}}}, {"quantity": "segregation energy of the lowest state, in eV (negative where it's bound)", "methods_and_checks": ["r²SCAN forms and saddles in the DFT code, from a learned potential's search, with the other methods as single points on those structures, scaled to their own lattices. They're at 0 K, with one defect in a small periodic cell. Each activation energy counts from the lowest state in its own cell, so an interface that binds the mover can have a higher one than the crystal and still carry more. H, B, C, N and O were made to travel only as interstitials. Guests weren't tried inside the liner or cap. This sort missed its lab check, of activation energies along wires' interfaces. Differences between liners or caps were off by 0.39 eV, or 128% of their measured size. Real liners and caps are often amorphous, and ours are crystals."], "members": [{"member": "coincidence interface of Ru(0001) with Ti-terminated TiN(111)", "r²SCAN": -0.61, "PBEsol": -0.75, "RPBE": -0.61}, {"member": "coincidence interface of Ru(0001) with β-Si3N4(0001)", "r²SCAN": -3.33, "PBEsol": -3.35, "RPBE": -3.2}], "agreement": {"margin": 0.05, "all methods": {"on_each_member's_sign": {"agree": 2, "disagree": 0}, "on_each_pair's_order": {"agree": 1, "disagree": 0}}, "PBEsol against r²SCAN": {"on_each_member's_sign": {"agree": 2, "disagree": 0}, "on_each_pair's_order": {"agree": 1, "disagree": 0}, "mean_difference": -0.08, "mean_absolute_difference_as_percent_of_the_mean_size": 4.1, "mean_absolute_difference_in_changes_between_members_as_percent_of_their_mean_size": 4.4}, "RPBE against r²SCAN": {"on_each_member's_sign": {"agree": 2, "disagree": 0}, "on_each_pair's_order": {"agree": 1, "disagree": 0}, "mean_difference": 0.065, "mean_absolute_difference_as_percent_of_the_mean_size": 3.3, "mean_absolute_difference_in_changes_between_members_as_percent_of_their_mean_size": 4.8}}}, {"quantity": "activation energy in the easiest direction less the perfect crystal's, in eV", "methods_and_checks": ["r²SCAN forms and saddles in the DFT code, from a learned potential's search, with the other methods as single points on those structures, scaled to their own lattices. They're at 0 K, with one defect in a small periodic cell. Each activation energy counts from the lowest state in its own cell, so an interface that binds the mover can have a higher one than the crystal and still carry more. H, B, C, N and O were made to travel only as interstitials. Guests weren't tried inside the liner or cap. This sort missed its lab check, of activation energies along wires' interfaces. Differences between liners or caps were off by 0.39 eV, or 128% of their measured size. Real liners and caps are often amorphous, and ours are crystals."], "members": [{"member": "coincidence interface of Ru(0001) with Ti-terminated TiN(111)", "r²SCAN": -0.73, "PBEsol": -0.8, "RPBE": -0.71}, {"member": "coincidence interface of Ru(0001) with β-Si3N4(0001)", "r²SCAN": 0.44, "PBEsol": 0.49, "RPBE": 0.49}], "agreement": {"margin": 0.05, "all methods": {"on_each_member's_sign": {"agree": 2, "disagree": 0}, "on_each_pair's_order": {"agree": 1, "disagree": 0}}, "PBEsol against r²SCAN": {"on_each_member's_sign": {"agree": 2, "disagree": 0}, "on_each_pair's_order": {"agree": 1, "disagree": 0}, "mean_difference": -0.01, "mean_absolute_difference_as_percent_of_the_mean_size": 10.3, "mean_absolute_difference_in_changes_between_members_as_percent_of_their_mean_size": 10.3}, "RPBE against r²SCAN": {"on_each_member's_sign": {"agree": 2, "disagree": 0}, "on_each_pair's_order": {"agree": 1, "disagree": 0}, "mean_difference": 0.035, "mean_absolute_difference_as_percent_of_the_mean_size": 6.0, "mean_absolute_difference_in_changes_between_members_as_percent_of_their_mean_size": 2.6}}}, {"quantity": "activation energy of that mover's dilute flux in the easiest direction less the perfect crystal's, in eV (with the segregation energy counted)", "methods_and_checks": ["r²SCAN forms and saddles in the DFT code, from a learned potential's search, with the other methods as single points on those structures, scaled to their own lattices. They're at 0 K, with one defect in a small periodic cell. Each activation energy counts from the lowest state in its own cell, so an interface that binds the mover can have a higher one than the crystal and still carry more. H, B, C, N and O were made to travel only as interstitials. Guests weren't tried inside the liner or cap. This sort missed its lab check, of activation energies along wires' interfaces. Differences between liners or caps were off by 0.39 eV, or 128% of their measured size. Real liners and caps are often amorphous, and ours are crystals."], "members": [{"member": "coincidence interface of Ru(0001) with Ti-terminated TiN(111)", "r²SCAN": -1.34, "PBEsol": -1.56, "RPBE": -1.32}, {"member": "coincidence interface of Ru(0001) with β-Si3N4(0001)", "r²SCAN": -2.9, "PBEsol": -2.86, "RPBE": -2.71}], "agreement": {"margin": 0.05, "all methods": {"on_each_member's_sign": {"agree": 2, "disagree": 0}, "on_each_pair's_order": {"agree": 1, "disagree": 0}}, "PBEsol against r²SCAN": {"on_each_member's_sign": {"agree": 2, "disagree": 0}, "on_each_pair's_order": {"agree": 1, "disagree": 0}, "mean_difference": -0.09, "mean_absolute_difference_as_percent_of_the_mean_size": 6.1, "mean_absolute_difference_in_changes_between_members_as_percent_of_their_mean_size": 16.7}, "RPBE against r²SCAN": {"on_each_member's_sign": {"agree": 2, "disagree": 0}, "on_each_pair's_order": {"agree": 1, "disagree": 0}, "mean_difference": 0.105, "mean_absolute_difference_as_percent_of_the_mean_size": 5.0, "mean_absolute_difference_in_changes_between_members_as_percent_of_their_mean_size": 10.9}}}]}